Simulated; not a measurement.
{"formula": "Eu(BH4)2", "space_group": "Fdd2", "property": "effective masses", "method": {"name": "r²SCAN without spin–orbit coupling or phonons, as the bare bands' conductivity masses, averaged over each edge's carriers at 300 K", "program": "The DFT code and BoltzTraP2 26.3.1", "known_error": "We have no test on magnets or on bands as narrow as its holes', whose masses depend strongly on the functional, and whose real carriers often hop as small polarons."}, "notes": ["A carrier's mass is the harmonic mean over directions.", "The distance to the next band is the least at one k-point, among the states within 0.1 eV of the edge.", "A density-of-states mass is that of one band with both spins which would hold as many carriers.", "Spin–orbit coupling on its heavy atoms can change the masses markedly.", "The moments are held in their order, which a real crystal may have lost at 300 K. Another order, even of nearly the same energy, can halve or double a heavy mass.", "r²SCAN puts europium's filled 4f states too high, so the holes here may be theirs where a real crystal's aren't.", "The remaining notes are on the crystal's structure and ground state.", "r²SCAN can make the volume of a compound of divalent Eu 5% too small.", "r²SCAN puts europium's filled 4f states too high, so the real gap may be much wider than r²SCAN's.", "r²SCAN can choose the wrong magnetic order, or give one to a crystal that really has none."], "caution": "Some of these results are doubtful; see the notes after them.", "values": {"electron_mass_mₑ": 0.6, "electron_masses_by_direction_mₑ": {"along c": 0.44, "along a": 0.56, "along b": 1.1}, "electron_density_of_states_mass_mₑ": 0.4, "effective_density_of_conduction_states_at_300_K_per_cm3": 6.3e+18, "conduction_bottom_at": "Γ", "distance_to_the_next_conduction_band_of_its_spin_eV": 0.56, "distance_to_the_conduction_bottom_of_the_other_spin_eV": 0.48, "hole_mass_mₑ": 38, "hole_masses_by_direction_mₑ": {"along c": 33, "along b": 40, "along a": 44}, "hole_density_of_states_mass_mₑ": 14, "effective_density_of_valence_states_at_300_K_per_cm3": 1.3e+21, "valence_top_at": "Γ", "distance_to_the_next_valence_band_of_its_spin_eV": 0.0, "distance_to_the_valence_top_of_the_other_spin_eV": "over 3"}, "structure": {"cell": {"a": 7.744, "b": 13.312, "c": 8.937}, "sites": [["Eu", "8a", 0, 0, 0], ["B", "16b", 0.0084, 0.2273, 0.9924], ["H", "16b", 0.0019, 0.2089, 0.5892], ["H", "16b", 0.0302, 0.267, 0.8711], ["H", "16b", 0.1164, 0.422, 0.2612], ["H", "16b", 0.1244, 0.0726, 0.247]], "relaxed_in": "r²SCAN", "starting_structure": "a guess, made by putting other elements into another crystal's structure, and relaxing or resizing it with learned potentials"}, "ground_state": {"method": "r²SCAN", "program": "dft", "energy_above_hull_meV_per_atom": 0, "magnetic_order": "ferromagnetic"}, "notes_on_the_results": {"notes": ["Holes, whose edge lies at Γ: 33.1 mₑ along c, 39.5 along b and 43.5 along a, with a harmonic mean of 38.2. Their density-of-states mass, that of one band with both spins which would hold as many carriers as all their valleys do, is 13.7 mₑ. At the edge's own wavevector, the next band of its spin lies 0.02 eV lower. Among the states within 0.1 eV of the edge, that vertical distance falls to zero. The other spin's edge lies about 4.40 eV lower.", "The gap of these bands, 0.90 eV, is well under HSE06's, 2.92, so their edges may be other states than the real ones, or have other shapes."]}, "run_times": {"this_property": ["r²SCAN single point with band energies, 6 runs (22 atoms, 256 k-points, spin-polarised): from 27 s (bands at 48 k-points) to 61 s (bands at 21 k-points) on 16 vCPUs (Intel Xeon), summing to 4.1 min.", "BoltzTraP2, band interpolation and Boltzmann transport (22 atoms, 16 bands, 252 irreducible k-points): 21 s on 4 vCPUs (AMD EPYC).", "Together these used 66 vCPU-minutes."]}}